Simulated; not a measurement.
{"series": "Diffusion of Zn in place of Si, with one Si vacancy, along grain boundaries of MoSi2 (C11b)", "what_changes": "the boundary", "about": "These values are gathered from the members' own records, and the series may have further members that aren't given here. A pair of members is compared in the methods that have both. The methods disagree on it if two put it in opposite orders, each by more than any stated margin, and it's otherwise too close to tell if one is within that margin. Signs are counted likewise. A percentage is null where the mean size is within the margin. Agreement between methods doesn't show that they're right.", "quantities": [{"quantity": "migration barrier in the easiest direction, in eV", "methods_and_checks": ["r²SCAN forms and saddles in the DFT code, from a learned potential's search, with the other methods as single points on those structures, scaled to their own lattices. They're at 0 K, with one defect in a small periodic cell. Each migration barrier counts from the lowest state in its own cell, so a boundary that binds the mover can have a higher one than the crystal and still carry more. A migration barrier leaves out the cost of forming the defect. Antisites weren't sought beside a guest, while one of the host's own defects stands for any small group that was found with that atom less or more. Too few measurements could be compared to pass or fail our migration barriers in conducting compounds. The mean error of r²SCAN was 1.56 eV for 3 loosely measured activation energies of guests in films of TiN (205% of their size, with all of ours too high). Such measurements disagree widely, and a film may have open gaps between its grains."], "members": [{"member": "(211) twin boundary", "r²SCAN": 1.76, "PBEsol": 1.66, "RPBE": 1.54}, {"member": "(112)[1-10] symmetric tilt boundary", "r²SCAN": 1.52, "PBEsol": 1.72, "RPBE": 1.55}, {"member": "(114)[1-10] symmetric tilt boundary", "r²SCAN": 1.67, "PBEsol": 1.76, "RPBE": 1.77}], "agreement": {"margin": 0.05, "all methods": {"on_each_member's_sign": {"agree": 3, "disagree": 0}, "on_each_pair's_order": {"agree": 0, "disagree": 2, "too_close_to_tell": 1}}, "PBEsol against r²SCAN": {"on_each_member's_sign": {"agree": 3, "disagree": 0}, "on_each_pair's_order": {"agree": 0, "disagree": 2, "too_close_to_tell": 1}, "mean_difference": 0.0633, "mean_absolute_difference_as_percent_of_the_mean_size": 7.9, "mean_absolute_difference_in_changes_between_members_as_percent_of_their_mean_size": 125.0}, "RPBE against r²SCAN": {"on_each_member's_sign": {"agree": 3, "disagree": 0}, "on_each_pair's_order": {"agree": 1, "disagree": 1, "too_close_to_tell": 1}, "mean_difference": -0.03, "mean_absolute_difference_as_percent_of_the_mean_size": 7.1, "mean_absolute_difference_in_changes_between_members_as_percent_of_their_mean_size": 133.3}}}, {"quantity": "segregation energy of the lowest state, in eV (negative where it's bound)", "methods_and_checks": [{"for": ["(211) twin boundary", "(114)[1-10] symmetric tilt boundary"], "about": "r²SCAN forms and saddles in the DFT code, from a learned potential's search, with the other methods as single points on those structures, scaled to their own lattices. They're at 0 K, with one defect in a small periodic cell. Each migration barrier counts from the lowest state in its own cell, so a boundary that binds the mover can have a higher one than the crystal and still carry more. A migration barrier leaves out the cost of forming the defect. Antisites weren't sought beside a guest, while one of the host's own defects stands for any small group that was found with that atom less or more. Too few measurements could be compared to pass or fail our migration barriers in conducting compounds. The mean error of r²SCAN was 1.56 eV for 3 loosely measured activation energies of guests in films of TiN (205% of their size, with all of ours too high). Such measurements disagree widely, and a film may have open gaps between its grains. The perfect crystal's energy, from which a segregation energy counts, is corrected to a cell of 432 sites, by a method's own change there, or else by that of r²SCAN (or RPBE, for RPBE+D4). In MoSi2 and WSi2 a defect's energy can converge slowly with the cell's size. So a weak binding's sign may differ at a lower coverage. "}, {"for": ["(112)[1-10] symmetric tilt boundary"], "about": "r²SCAN forms and saddles in the DFT code, from a learned potential's search, with the other methods as single points on those structures, scaled to their own lattices. They're at 0 K, with one defect in a small periodic cell. Each migration barrier counts from the lowest state in its own cell, so a boundary that binds the mover can have a higher one than the crystal and still carry more. A migration barrier leaves out the cost of forming the defect. Antisites weren't sought beside a guest, while one of the host's own defects stands for any small group that was found with that atom less or more. Too few measurements could be compared to pass or fail our migration barriers in conducting compounds. The mean error of r²SCAN was 1.56 eV for 3 loosely measured activation energies of guests in films of TiN (205% of their size, with all of ours too high). Such measurements disagree widely, and a film may have open gaps between its grains. In MoSi2 and WSi2 a defect's energy can converge slowly with the cell's size. So a weak binding's sign may differ at a lower coverage. For Si sites at this twin the two cells' errors mostly cancel, so the perfect crystal's usual cell is kept. "}], "members": [{"member": "(211) twin boundary", "r²SCAN": -1.67, "PBEsol": -1.5, "RPBE": -1.39}, {"member": "(112)[1-10] symmetric tilt boundary", "r²SCAN": -1.85, "PBEsol": -2.0, "RPBE": -1.73}, {"member": "(114)[1-10] symmetric tilt boundary", "r²SCAN": -2.66, "PBEsol": -2.72, "RPBE": -2.54}], "agreement": {"margin": 0.05, "all methods": {"on_each_member's_sign": {"agree": 3, "disagree": 0}, "on_each_pair's_order": {"agree": 3, "disagree": 0}}, "PBEsol against r²SCAN": {"on_each_member's_sign": {"agree": 3, "disagree": 0}, "on_each_pair's_order": {"agree": 3, "disagree": 0}, "mean_difference": -0.0133, "mean_absolute_difference_as_percent_of_the_mean_size": 6.1, "mean_absolute_difference_in_changes_between_members_as_percent_of_their_mean_size": 32.3}, "RPBE against r²SCAN": {"on_each_member's_sign": {"agree": 3, "disagree": 0}, "on_each_pair's_order": {"agree": 3, "disagree": 0}, "mean_difference": 0.173, "mean_absolute_difference_as_percent_of_the_mean_size": 8.4, "mean_absolute_difference_in_changes_between_members_as_percent_of_their_mean_size": 16.2}}}, {"quantity": "migration barrier in the easiest direction less the perfect crystal's, in eV", "methods_and_checks": ["r²SCAN forms and saddles in the DFT code, from a learned potential's search, with the other methods as single points on those structures, scaled to their own lattices. They're at 0 K, with one defect in a small periodic cell. Each migration barrier counts from the lowest state in its own cell, so a boundary that binds the mover can have a higher one than the crystal and still carry more. A migration barrier leaves out the cost of forming the defect. Antisites weren't sought beside a guest, while one of the host's own defects stands for any small group that was found with that atom less or more. Too few measurements could be compared to pass or fail our migration barriers in conducting compounds. The mean error of r²SCAN was 1.56 eV for 3 loosely measured activation energies of guests in films of TiN (205% of their size, with all of ours too high). Such measurements disagree widely, and a film may have open gaps between its grains."], "members": [{"member": "(211) twin boundary", "r²SCAN": 1.12, "PBEsol": 1.06, "RPBE": 0.95}, {"member": "(112)[1-10] symmetric tilt boundary", "r²SCAN": 0.88, "PBEsol": 1.12, "RPBE": 0.97}, {"member": "(114)[1-10] symmetric tilt boundary", "r²SCAN": 1.03, "PBEsol": 1.16, "RPBE": 1.19}], "agreement": {"margin": 0.05, "all methods": {"on_each_member's_sign": {"agree": 3, "disagree": 0}, "on_each_pair's_order": {"agree": 0, "disagree": 2, "too_close_to_tell": 1}}, "PBEsol against r²SCAN": {"on_each_member's_sign": {"agree": 3, "disagree": 0}, "on_each_pair's_order": {"agree": 0, "disagree": 2, "too_close_to_tell": 1}, "mean_difference": 0.103, "mean_absolute_difference_as_percent_of_the_mean_size": 14.2, "mean_absolute_difference_in_changes_between_members_as_percent_of_their_mean_size": 125.0}, "RPBE against r²SCAN": {"on_each_member's_sign": {"agree": 3, "disagree": 0}, "on_each_pair's_order": {"agree": 1, "disagree": 1, "too_close_to_tell": 1}, "mean_difference": 0.0267, "mean_absolute_difference_as_percent_of_the_mean_size": 13.9, "mean_absolute_difference_in_changes_between_members_as_percent_of_their_mean_size": 137.5}}}, {"quantity": "activation energy of that mover's dilute flux in the easiest direction less the perfect crystal's, in eV (with the segregation energy counted)", "methods_and_checks": [{"for": ["(112)[1-10] symmetric tilt boundary"], "about": "r²SCAN forms and saddles in the DFT code, from a learned potential's search, with the other methods as single points on those structures, scaled to their own lattices. They're at 0 K, with one defect in a small periodic cell. Each migration barrier counts from the lowest state in its own cell, so a boundary that binds the mover can have a higher one than the crystal and still carry more. A migration barrier leaves out the cost of forming the defect. Antisites weren't sought beside a guest, while one of the host's own defects stands for any small group that was found with that atom less or more. Too few measurements could be compared to pass or fail our migration barriers in conducting compounds. The mean error of r²SCAN was 1.56 eV for 3 loosely measured activation energies of guests in films of TiN (205% of their size, with all of ours too high). Such measurements disagree widely, and a film may have open gaps between its grains. In MoSi2 and WSi2 a defect's energy can converge slowly with the cell's size. So a weak binding's sign may differ at a lower coverage. For Si sites at this twin the two cells' errors mostly cancel, so the perfect crystal's usual cell is kept. "}, {"for": ["(114)[1-10] symmetric tilt boundary"], "about": "r²SCAN forms and saddles in the DFT code, from a learned potential's search, with the other methods as single points on those structures, scaled to their own lattices. They're at 0 K, with one defect in a small periodic cell. Each migration barrier counts from the lowest state in its own cell, so a boundary that binds the mover can have a higher one than the crystal and still carry more. A migration barrier leaves out the cost of forming the defect. Antisites weren't sought beside a guest, while one of the host's own defects stands for any small group that was found with that atom less or more. Too few measurements could be compared to pass or fail our migration barriers in conducting compounds. The mean error of r²SCAN was 1.56 eV for 3 loosely measured activation energies of guests in films of TiN (205% of their size, with all of ours too high). Such measurements disagree widely, and a film may have open gaps between its grains. The perfect crystal's energy, from which a segregation energy counts, is corrected to a cell of 432 sites, by a method's own change there, or else by that of r²SCAN (or RPBE, for RPBE+D4). In MoSi2 and WSi2 a defect's energy can converge slowly with the cell's size. So a weak binding's sign may differ at a lower coverage. "}], "members": [{"member": "(112)[1-10] symmetric tilt boundary", "r²SCAN": -0.97, "PBEsol": -0.88, "RPBE": -0.76}, {"member": "(114)[1-10] symmetric tilt boundary", "r²SCAN": -1.63, "PBEsol": -1.57, "RPBE": -1.35}], "agreement": {"margin": 0.05, "all methods": {"on_each_member's_sign": {"agree": 2, "disagree": 0}, "on_each_pair's_order": {"agree": 1, "disagree": 0}}, "PBEsol against r²SCAN": {"on_each_member's_sign": {"agree": 2, "disagree": 0}, "on_each_pair's_order": {"agree": 1, "disagree": 0}, "mean_difference": 0.075, "mean_absolute_difference_as_percent_of_the_mean_size": 5.8, "mean_absolute_difference_in_changes_between_members_as_percent_of_their_mean_size": 4.5}, "RPBE against r²SCAN": {"on_each_member's_sign": {"agree": 2, "disagree": 0}, "on_each_pair's_order": {"agree": 1, "disagree": 0}, "mean_difference": 0.245, "mean_absolute_difference_as_percent_of_the_mean_size": 18.8, "mean_absolute_difference_in_changes_between_members_as_percent_of_their_mean_size": 10.6}}}]}